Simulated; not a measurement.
{"title": "A molecule parts over two of the surface's atoms (the etchant: HBr; the proton's relay: none; the surface: bare rutile TiO₂(110); the earlier steps: 3 × HBr on one Ti; the atoms to which its halves are drawn: Ti and O)", "sort": "a molecule parts over two of the surface's atoms", "series": [{"series": "A molecule parts over two of the surface's atoms (the etchant: HBr; the proton's relay: none; the earlier steps: 3 × HBr on one cation; the atoms to which its halves are drawn: a cation and O)", "what_changes": "the surface and its site", "here": "bare rutile TiO₂(110); Ti and O"}, {"series": "A molecule parts over two of the surface's atoms (the etchant: HBr; the proton's relay: none; the surface: bare rutile TiO₂(110); the atoms to which its halves are drawn: Ti and O; the earlier steps' gas: HBr)", "what_changes": "the number of earlier steps on that atom", "here": "3"}, {"series": "A molecule parts over two of the surface's atoms (the etchant: HX; the proton's relay: none; the surface: bare rutile TiO₂(110); the earlier steps: 3 × HX on one Ti; the atoms to which its halves are drawn: Ti and O)", "what_changes": "the halogen X", "here": "Br"}], "method": "The structures were to be converged with r²SCAN+rVV10 on a slab, in the DFT code, after any search for them with a learned potential.", "no_result": "The step wasn't searched, since the product of the earlier step *TiBr + *O + HBr(g) → *TiBr–Br + *O–H rearranged as it relaxed. ", "run_times": ["search for the lowest product with the learned potential PET-MAD and D3(BJ), 3 runs (128 to 130 atoms): 429 to 568 s each on 16 vCPUs (AMD EPYC, Intel Xeon).", "r²SCAN+rVV10 relaxation, with the learned potential PET-MAD choosing the steps, 5 runs (126 to 130 atoms): 69 to 517 s each on 16 vCPUs (AMD EPYC, Intel Xeon, Intel Xeon 6975P-C).", "r²SCAN+rVV10 single point, with a search for lower electronic states, 5 runs (126 to 130 atoms): 163 to 674 s each on 16 vCPUs (AMD EPYC, Intel Xeon).", "r²SCAN+rVV10 relaxation of a molecule in the DFT code, with the learned potential PET-MAD choosing the steps (2 atoms): 13 s on 8 vCPUs (AMD EPYC).", "r²SCAN+rVV10 single point of a molecule in the DFT code, with a search for lower electronic states (2 atoms): 16 s on 8 vCPUs (AMD EPYC)."]}